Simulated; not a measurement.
{"formula": "Ba5SiSb2", "space_group": "Pnma", "property": "band gap", "method": {"name": "HSE06, without phonons or spin–orbit coupling, but for the values that name the coupling", "program": "dft", "known_error": "In our tests on 27 semiconductors to which it gave under 1 eV, HSE06 missed the measured gap by 0.2 eV on average."}, "notes": ["HSE06's band edges were sought on its k-mesh, at points where the ground state's bands lie at or near their edges, and where its own levels pointed to a narrower gap. So a place that symmetry doesn't fix is usually taken from those bands, and is only rough.", "The change that spin–orbit coupling makes to the gap is from HSE06 made self-consistent with it.", "Coordinates of k are in the reciprocal axes of the conventional cell."], "values": {"band_gap_eV": 0.92, "gap_type": "indirect, but nearly direct", "valence_top_at": "near k = (0, 0, 0.21)", "conduction_bottom_at": "Γ", "least_direct_gap_eV": 0.95, "least_direct_gap_at": "near k = (0, 0, 0.09)", "band_gap_with_spin_orbit_eV": 0.92, "least_direct_gap_with_spin_orbit_eV": 0.95}, "structure": {"cell": {"a": 14.007, "b": 10.414, "c": 8.885}, "sites": [["Ba", "4c", -0.0003, 0.25, 0.0568], ["Ba", "4c", 0.2011, 0.25, 0.6501], ["Ba", "4c", 0.2835, 0.25, 0.1716], ["Ba", "8d", 0.0756, 0.5263, 0.3179], ["Si", "4c", 0.0116, 0.25, 0.4403], ["Sb", "8d", 0.1685, 0.0057, 0.9382]], "relaxed_in": "r²SCAN+rVV10", "starting_structure": "a guess, made by putting other elements into another crystal's structure, and relaxing or resizing it with learned potentials"}, "ground_state": {"method": "r²SCAN+rVV10", "program": "dft", "energy_above_hull_meV_per_atom": 0, "band_gap_eV": 0.71, "band_gap_with_spin_orbit_eV": 0.71, "magnetic_order": "none"}, "notes_on_the_results": {"notes": ["At their nearest, the two edges' k-points lie 0.15 Å⁻¹ apart."]}, "run_times": {"this_property": ["HSE06 single point with band energies, 2 runs (32 atoms, 4 k-points): 43 s (bands at 2 k-points) and 62 s (bands at 8 k-points) on 32 vCPUs (AMD EPYC).", "HSE06+SOC single point with band energies (32 atoms, 4 k-points, bands at 2 k-points): 4.4 min on 32 vCPUs (AMD EPYC).", "Together these used 3.3 vCPU-hours."]}}